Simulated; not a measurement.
{"formula": "LaCmO2Br2", "space_group": "P4mm", "property": "magnetic ordering temperature, exchange couplings and magnons", "method": {"name": "r²SCAN+rVV10 fit to collinear orders' energies, with a classical Monte Carlo", "program": "The DFT code and UppASD 6.0.2", "known_error": "Our tests had too few crystals with such spins to give its error."}, "notes": ["These values belong to the calculated collinear order, which may well not be the real one, and another order would have others.", "The couplings are from the energies of collinear orders, with the relaxed crystal held. 14 runs were made, in cells of up to 24 atoms. The k-meshes have 16 to 36 points.", "The Curie–Weiss temperature is much rougher than an ordering temperature, and can have the wrong sign where couplings compete.", "With the same couplings, quantum spins S would have mean-field and Curie–Weiss temperatures (S + 1)/S times as large as these classical ones.", "The remaining notes are on the crystal's structure and ground state.", "Nearly all the compounds of Cm from which the hull is built are copies of like elements' compounds, so a missing competing phase is likelier than usual.", "The gap in r²SCAN+rVV10 is typically 20 to 30% too narrow, by our tests.", "With spin–orbit coupling a gap in r²SCAN+rVV10 is usually too narrow, so it needn't be nearer the real one than the gap without.", "r²SCAN+rVV10 can choose the wrong magnetic order, or give one to a crystal that really has none."], "caution": "Some of these results are doubtful; see the notes after them.", "structure": {"cell": {"a": 4.061, "c": 7.495}, "sites": [["La", "1a", 0, 0, 0], ["Cm", "1b", 0.5, 0.5, 0.3187], ["O", "2c", 0.5, 0, 0.1648], ["Br", "1a", 0, 0, 0.5183], ["Br", "1b", 0.5, 0.5, 0.7986]], "relaxed_in": "r²SCAN+rVV10", "starting_structure": "a guess, made by putting other elements into another crystal's structure, with its cell estimated from like compounds, by learned potentials and a fit to DFT's volumes"}, "values": {"neel_temperature_K": null}, "ground_state": {"method": "r²SCAN+rVV10", "program": "dft", "energy_above_hull_meV_per_atom": 9, "magnetic_order": "antiferromagnetic"}, "notes_on_the_results": {"notes": ["Because of the f moments of Cm, none of the figures below is given as a value.", "They are fitted to E = −Σ J e·e over pairs of unit vectors, so a positive J favours parallel spins. There are 4 couplings, out to 8.1 Å, which take in those of longer bonds. The fit misses the energies by 0.00 meV per spin, where those energies span 7.9 meV per spin. The spins are Cm 7.0 μB, by the orders' net moments. Spin–orbit coupling is left out, and the functional describes the f moments of Cm badly, so what follows may be far from the truth.", "The chief couplings in meV, each with the first atom's number of such neighbours and how their spins lie: Cm–Cm −1.98 (4 at 4.06 Å, opposed), +0.01 (4 at 5.74 Å, parallel), +0.02 (2 at 7.50 Å, opposed), 0.00 (4 at 8.12 Å, parallel).", "All of one atom's couplings add up to: Cm +7.89 meV. In such a sum each counts as positive where it favours this order. In the model, parallel spins lie 7.9 meV per spin above this order, with the structure held.", "Cooled in UppASD, the model ends in another collinear order, 0.03 meV per spin below this order. That gain is 0.8% of the cooled state's energy. In that state the Cm–Cm pairs at 7.50 Å that are opposed in this order have a mean cosine of +1.00.", "In a classical Monte Carlo (UppASD) the cooled state orders at 15 K, against 31 K in mean field. That state isn't the collinear order that was calculated, but is nearly level with it and has no net moment either. In one direction its order has next to no stiffness, since its layers or chains are hardly coupled or since couplings cancel, and a lone layer or chain of such spins never quite orders. So the Monte Carlo's figure is only an estimate: the temperature at which the order spreads across the finite sample that was simulated, or across one of its layers. Whether and where the real crystal orders would depend on its anisotropy and on quantum fluctuations, which are left out. The Curie–Weiss temperature is −30 K for these classical spins.", "The remaining notes are on the crystal's structure and ground state.", "The crystal's relaxation moved far from the starting structure.", "The crystal's strongest bonds, judged by their lengths, formed layers before its relaxation, and now form a three-dimensional network."]}, "run_times": {"this_property": ["r²SCAN+rVV10 single point, 14 runs (spin-polarised): from 65 s (12 atoms, 36 k-points) to 4.3 min (24 atoms, 16 k-points) on 4 vCPUs (Intel Xeon), summing to 30 min.", "UppASD, classical Heisenberg Monte Carlo temperature scan with the model's ground state (2 spins and 14 couplings per cell, supercells of some thousands of spins): 67 s on 16 vCPUs (AMD EPYC).", "Together these used 2.3 vCPU-hours."]}}